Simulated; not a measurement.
{"material": "P4₂/mnm TaO₂(110) on P-3m1 La₂O₃(01-11)", "family": "metals on semiconductors and insulators", "design": {"substrate": "La2O3", "film": "TaO2", "fit": 1}, "method": "One abrupt interface between two stoichiometric slabs in vacuum, at 0 K, with the film strained to the substrate. Each crystal was relaxed beforehand in r²SCAN+rVV10 in VASP. The learned potential PET-MAD ranked its faces and endings, and with D3 chose the arrangement, and but for a ferromagnet set the film's thinning and inner displacements and each slab's far face, which DFT holds as they are. r²SCAN+rVV10 in our DFT code (PAW, 480 eV, dipole correction) relaxed up to 6 Å on each side of the interface, and the same atoms of each slab alone, for up to three pairs of endings. The values are those of the pair with the highest work of separation less what its two cuts cost in the potential. Band edges are those of the unstrained bulk crystals in HSE06, plus any spin–orbit shift from r²SCAN in VASP, lined up by the atoms' potentials in each slab's middle, and followed to the interface along any field there.", "check_against_measurements": {"summary": "The barriers were compared with published measurements on 249 pairs, whatever face was measured and with a pair's two barriers related by its measured gap, and were 0.45 eV off for electrons and 0.53 for holes (root mean square), with the largest misses on wide gaps. Their differences between two substrates under one metal beat predicting none, though for electrons only narrowly without the gaps of over 5 eV, but those between two metals on one substrate didn't: they were 0.44 eV off against 0.38, though 70% of those measured at 0.2 eV or more had the right sign. The works were compared with those of 62 pairs, mostly from liquid drops on ceramics or glass and then raised by 28% (the median by which the solid metals' calculated surface energies exceed their liquids' measured surface tensions), and were 0.76 J/m² too high on average, most of all on nitrides, SiC and diamond, and their differences were worse than predicting none (1.04 against 0.54 J/m²). The dipole is unchecked. Where two metals' barriers were calculated to differ by 0.65 eV or more, the measured difference was typically a third of that, so a ranking of metals is the calculation's, and may not hold in real contacts. The 25 electron barriers that were calculated at 0.6 eV or less, with 1.5 eV or more for holes, were 0.5 eV too low on average. About a fifth of the library was added after this comparison: most of its magnets, ordered alloys and semimetals, every crystal of over 24 atoms, and those with Pr, Nd or a noble gas. Eleven electron barriers with those metals, seven of them Cr's, were then 0.77 eV off, or 0.43 without Cr on BN, which was 2.2 eV too low. Three more were stopped unfinished.", "properties": {"electron barrier": {"bar": "missed, with an error in a change of substrate of 0.63 eV, against a bar of 0.40 and 1.31 for predicting no change", "least_change_taken_as_resolved": "0.65 eV"}, "hole barrier": {"bar": "missed, with an error in a change of substrate of 0.80 eV, against a bar of 0.40 and 1.71 for predicting no change", "least_change_taken_as_resolved": "0.8 eV"}}, "failed": {"a barrier's change between two metals on one substrate": "an error of 0.44 eV, against a bar of 0.40 and 0.38 for predicting no change", "work of separation": "an error in a change of 1.04 J/m², against a bar of 0.45 and 0.54 for predicting no change"}}, "warnings": ["Nothing tests whether the two crystals would react, or whether this interface could be grown. Other faces, endings or oxygen contents can give very different values."], "caution": "Some of these results are doubtful; see the notes after them.", "substrate": {"formula": "La2O3", "space_group": "P-3m1", "lattice_lengths_A": [3.924, 3.924, 6.077], "face": "(01-11)", "cells_in_the_ending": 1, "outer_planes_before_relaxing": "O, LaO at 0.8 Å, La at 1.2 Å, O at 1.9 Å", "hse06_gap_eV": 5.27, "spin_orbit_coupling_included": true, "bare_ionisation_energy_eV": 5.93, "bare_electron_affinity_eV": 0.65}, "film": {"formula": "TaO2", "space_group": "P4_2/mnm", "lattice_lengths_A": [4.948, 4.948, 2.853], "face": "(110)", "cells_in_the_ending": 1, "outer_planes_before_relaxing": "O, Ta₂O₂ at 1.5 Å", "bare_work_function_eV": 3.48}, "fit": "4 cells of TaO₂(110) on 3 of La₂O₃(01-11), with [1-1-2] along [10-1-1], in 82.0 Å² and 201 atoms; the film is strained by +3.1% and −0.5% in the plane and −1.4% along its normal", "values": {"electron_barrier_eV": 1.41, "hole_barrier_eV": 3.87, "work_of_separation_J_per_m2": 2.08, "shortest_distance_across_A": 1.91, "interface_dipole_eV": 1.42}, "standard_errors": {}, "definitions": {"electron_barrier_eV": "The substrate's conduction edge less the Fermi level.", "hole_barrier_eV": "The Fermi level less the substrate's valence edge.", "work_of_separation_J_per_m2": "The energy to part the interface into two relaxed slabs, with the film still strained.", "shortest_distance_across_A": "The shortest distance between an atom of the substrate and one of the film.", "interface_dipole_eV": "How far joining raises the film's levels against the substrate's, from where a common vacuum level puts them."}, "search": ["the learned potential PET-MAD, with D3's dispersion, relaxed 32 placings, and has a work of separation of 2.19 J/m² for this one", "La₂O₃ ends, before relaxing and in one cell of its face, in O, LaO at 0.8 Å, La at 1.2 Å, O at 1.9 Å", "TaO₂ ends, before relaxing and in one cell of its face, in O, Ta₂O₂ at 1.5 Å"], "other_endings": [], "bonding": "shortest distance across 1.91 Å (Ta–O, the film's atom first); contacts within 1.17 times their covalent radii and 0.7 Å of both atoms' shortest: Ta–O 4.9 per nm² at 1.91–2.51 Å, O–La 12.2 per nm² at 2.39–3.19 Å", "structure": {"cell_A": [[5.886, 6.963, 0.0], [-5.886, 6.963, 0.0], [0.0, 0.0, 48.0]], "symbols": "O La O La O O La O La O O La O La O O La O La O O La O La O O La O La O O La O La O O La O La O O La O La O O La O La O O La O La O O La O La O O La O La O O La O La O O La O La O O La O La O O La O La O O La O La O O La O La O O La O La O O La O La O O Ta Ta O O O O Ta Ta O O O O Ta Ta O O O O Ta Ta O O O O Ta Ta O O O O Ta Ta O O O O Ta Ta O O O O Ta Ta O O O O Ta Ta O O O O Ta Ta O O O O Ta Ta O O O O Ta Ta O O O O Ta Ta O O O O Ta Ta O O O O Ta Ta O O O O Ta Ta O O O", "substrate_atoms": 105, "positions_from_the_learned_potential_A": [[-0.0, 12.93, 7.19], [-3.93, 4.84, 7.78], [0.0, 9.79, 8.2], [1.96, 8.01, 8.34], [-0.0, 6.9, 8.98], [1.96, 11.31, 10.05], [-0.0, 10.14, 10.67], [1.96, 8.27, 10.88], [-3.92, 6.43, 11.26], [0.0, 12.28, 11.91], [0.0, 9.62, 13.0], [1.96, 8.49, 13.67], [-3.92, 6.63, 13.93], [0.0, 11.74, 14.19], [1.96, 10.62, 14.86], [1.96, 7.96, 15.97], [-3.92, 6.83, 16.63], [0.0, 11.94, 16.89], [1.96, 10.09, 17.16], [0.0, 8.96, 17.82], [-3.92, 6.3, 18.93], [0.0, 12.13, 19.6], [1.96, 10.28, 19.86], [-0.0, 8.43, 20.12], [1.96, 7.3, 20.79], [0.01, 11.53, 21.92], [1.98, 10.44, 22.66], [0.02, 8.65, 23.12], [0.01, 13.69, 23.08], [-3.9, 5.56, 23.76], [2.0, 10.09, 25.18], [-0.02, 8.91, 25.57], [-1.84, 6.83, 25.43], [-3.93, 5.43, 26.05], [-0.09, 11.1, 27.0], [1.96, 5.97, 7.19], [3.92, 4.84, 7.78], [1.97, 2.83, 8.2], [-1.96, 8.01, 8.34], [-3.92, 6.9, 8.98], [-1.96, 11.31, 10.05], [1.96, 3.18, 10.67], [-1.96, 8.27, 10.88], [3.92, 6.43, 11.26], [1.96, 5.31, 11.91], [1.96, 2.65, 13.0], [-1.96, 8.49, 13.67], [3.92, 6.63, 13.93], [1.96, 4.78, 14.19], [-1.96, 10.62, 14.86], [-1.96, 7.96, 15.97], [3.92, 6.83, 16.63], [1.96, 4.98, 16.89], [-1.96, 10.09, 17.16], [-3.92, 8.96, 17.82], [3.92, 6.3, 18.93], [1.96, 5.17, 19.6], [-1.96, 10.28, 19.86], [-3.92, 8.43, 20.12], [-1.96, 7.3, 20.79], [1.96, 4.57, 21.91], [-1.96, 10.46, 22.58], [-3.96, 8.67, 23.1], [1.94, 6.73, 23.08], [3.92, 5.58, 23.73], [-1.96, 10.09, 25.03], [-3.95, 8.94, 25.53], [-5.8, 6.88, 25.44], [3.93, 5.35, 25.99], [2.14, 4.04, 27.05], [-1.96, 5.97, 7.19], [-0.0, 4.84, 7.78], [-1.96, 2.83, 8.2], [-0.0, 1.05, 8.34], [3.92, 6.9, 8.98], [0.0, 4.35, 10.05], [-1.96, 3.18, 10.67], [-0.0, 1.31, 10.88], [0.0, 6.43, 11.26], [-1.96, 5.31, 11.91], [-1.96, 2.65, 13.0], [0.0, 1.53, 13.67], [0.0, 6.63, 13.93], [-1.96, 4.78, 14.19], [0.0, 3.65, 14.86], [-0.0, 0.99, 15.97], [0.0, 6.83, 16.63], [-1.96, 4.98, 16.89], [-0.0, 3.12, 17.16], [3.92, 8.96, 17.82], [-0.0, 6.3, 18.93], [-1.96, 5.17, 19.6], [0.0, 3.32, 19.86], [3.92, 8.43, 20.12], [0.0, 0.34, 20.79], [-1.96, 4.57, 21.91], [-0.02, 3.47, 22.63], [3.92, 8.68, 23.21], [-1.94, 6.7, 23.07], [0.02, 5.51, 23.73], [-0.08, 3.15, 25.22], [3.9, 8.9, 25.71], [1.84, 6.88, 25.47], [-0.0, 5.41, 26.04], [-2.12, 4.04, 27.53], [2.42, 4.15, 40.81], [2.43, 7.63, 39.28], [0.95, 4.14, 39.6], [0.95, 6.24, 39.7], [0.95, 9.01, 39.73], [2.42, 4.14, 38.13], [2.41, 7.64, 37.43], [2.41, 4.15, 36.03], [0.94, 7.63, 35.94], [0.94, 9.64, 36.06], [0.94, 5.62, 36.06], [2.41, 7.63, 34.55], [2.41, 4.15, 34.0], [2.3, 7.62, 32.54], [1.14, 4.16, 32.49], [0.86, 6.1, 32.57], [1.02, 9.19, 32.5], [2.39, 4.11, 30.93], [2.39, 7.34, 30.55], [2.43, 3.82, 28.92], [0.93, 7.48, 29.12], [1.09, 9.56, 29.14], [0.79, 5.43, 28.98], [2.49, 7.58, 27.97], [-0.52, 11.12, 40.81], [-0.51, 0.66, 39.28], [-1.99, 11.1, 39.6], [3.89, 6.24, 39.7], [3.89, 9.01, 39.73], [-0.53, 11.1, 38.13], [-0.53, 0.67, 37.43], [-0.53, 11.11, 36.03], [3.89, 7.63, 35.94], [-2.0, 2.67, 36.06], [3.88, 5.62, 36.06], [-0.53, 0.67, 34.55], [-0.53, 11.11, 34.0], [-0.43, 0.66, 32.55], [-2.01, 11.11, 32.47], [3.89, 6.17, 32.56], [3.87, 9.05, 32.55], [-0.55, 11.17, 30.96], [-0.41, 0.52, 30.54], [-0.16, 11.13, 28.92], [3.99, 7.51, 29.23], [-2.04, 2.5, 29.55], [3.97, 5.38, 28.86], [-0.61, 0.78, 27.88], [-0.52, 4.15, 40.81], [-0.51, 7.63, 39.28], [-1.99, 4.14, 39.6], [-1.99, 6.24, 39.7], [-1.99, 9.01, 39.73], [-0.53, 4.14, 38.13], [-0.53, 7.64, 37.43], [-0.53, 4.15, 36.03], [-2.0, 7.63, 35.94], [-2.0, 9.64, 36.06], [-2.0, 5.62, 36.06], [-0.53, 7.63, 34.55], [-0.53, 4.15, 34.0], [-0.42, 7.65, 32.52], [-2.0, 4.18, 32.68], [-2.0, 6.22, 32.6], [-1.99, 9.1, 32.55], [-0.56, 4.2, 31.26], [-0.52, 7.71, 30.5], [-0.82, 4.17, 29.28], [-2.14, 7.8, 29.04], [-1.71, 9.78, 28.9], [-2.03, 5.82, 29.32], [-0.43, 7.61, 27.77], [-3.47, 4.15, 40.81], [-3.46, 7.63, 39.28], [0.95, 11.1, 39.6], [-4.93, 6.24, 39.7], [0.95, 2.05, 39.73], [-3.47, 4.14, 38.13], [-3.48, 7.64, 37.43], [-3.47, 4.15, 36.03], [-4.94, 7.63, 35.94], [0.94, 2.67, 36.06], [0.94, 12.59, 36.06], [-3.47, 7.63, 34.55], [-3.47, 4.15, 34.0], [-3.6, 7.65, 32.57], [0.73, 11.13, 32.49], [-4.88, 6.1, 32.6], [0.86, 2.22, 32.55], [-3.46, 4.22, 31.26], [-3.43, 7.74, 30.62], [-3.36, 4.13, 29.29], [-4.76, 7.83, 29.07], [0.65, 2.82, 29.06], [-4.77, 5.73, 29.02], [-3.51, 7.55, 27.5]], "relaxed_positions_A": [[-0.0, 12.93, 7.19], [-3.93, 4.84, 7.78], [0.0, 9.79, 8.2], [1.96, 8.01, 8.34], [-0.0, 6.9, 8.98], [1.96, 11.31, 10.05], [-0.0, 10.14, 10.67], [1.96, 8.27, 10.88], [-3.92, 6.43, 11.26], [0.0, 12.28, 11.91], [0.0, 9.62, 13.0], [1.96, 8.49, 13.67], [-3.92, 6.63, 13.93], [0.0, 11.74, 14.19], [1.96, 10.62, 14.86], [1.96, 7.96, 15.97], [-3.92, 6.83, 16.63], [0.0, 11.94, 16.89], [1.96, 10.09, 17.16], [0.0, 8.96, 17.82], [-3.92, 6.3, 18.93], [0.0, 12.13, 19.6], [1.96, 10.28, 19.86], [0.0, 8.43, 20.12], [1.96, 7.3, 20.79], [0.02, 11.5, 21.9], [1.99, 10.4, 22.71], [0.03, 8.62, 23.09], [0.0, 13.66, 23.1], [-3.9, 5.51, 23.81], [2.01, 10.01, 25.2], [-0.05, 8.86, 25.61], [-1.86, 6.9, 25.41], [-3.96, 5.35, 26.14], [-0.16, 11.05, 27.0], [1.96, 5.97, 7.19], [3.92, 4.84, 7.78], [1.97, 2.83, 8.2], [-1.96, 8.01, 8.34], [-3.92, 6.9, 8.98], [-1.96, 11.31, 10.05], [1.96, 3.18, 10.67], [-1.96, 8.27, 10.88], [3.92, 6.43, 11.26], [1.96, 5.31, 11.91], [1.96, 2.65, 13.0], [-1.96, 8.49, 13.67], [3.92, 6.63, 13.93], [1.96, 4.78, 14.19], [-1.96, 10.62, 14.86], [-1.96, 7.96, 15.97], [3.92, 6.83, 16.63], [1.96, 4.98, 16.89], [-1.96, 10.09, 17.16], [-3.92, 8.96, 17.82], [3.92, 6.3, 18.93], [1.96, 5.17, 19.6], [-1.96, 10.28, 19.86], [-3.92, 8.43, 20.12], [-1.96, 7.3, 20.79], [1.95, 4.53, 21.88], [-1.96, 10.43, 22.61], [-3.95, 8.61, 23.05], [1.95, 6.7, 23.1], [3.91, 5.56, 23.72], [-1.96, 10.05, 25.0], [-3.92, 8.84, 25.54], [-5.84, 6.83, 25.44], [3.91, 5.35, 26.03], [2.11, 3.96, 27.05], [-1.96, 5.97, 7.19], [-0.0, 4.84, 7.78], [-1.96, 2.83, 8.2], [-0.0, 1.05, 8.34], [3.92, 6.9, 8.98], [0.0, 4.35, 10.05], [-1.96, 3.18, 10.67], [-0.0, 1.31, 10.88], [0.0, 6.43, 11.26], [-1.96, 5.31, 11.91], [-1.96, 2.65, 13.0], [0.0, 1.53, 13.67], [0.0, 6.63, 13.93], [-1.96, 4.78, 14.19], [0.0, 3.65, 14.86], [0.0, 0.99, 15.97], [0.0, 6.83, 16.63], [-1.96, 4.98, 16.89], [0.0, 3.12, 17.16], [3.92, 8.96, 17.82], [0.0, 6.3, 18.93], [-1.96, 5.17, 19.6], [0.0, 3.32, 19.86], [3.92, 8.43, 20.12], [0.0, 0.34, 20.79], [-1.97, 4.54, 21.89], [-0.03, 3.44, 22.66], [3.92, 8.64, 22.99], [-1.95, 6.67, 23.1], [-0.0, 5.49, 23.75], [-0.07, 3.06, 25.15], [3.94, 8.91, 25.88], [1.87, 6.82, 25.47], [-0.01, 5.36, 26.09], [-1.89, 4.04, 27.38], [2.31, 4.07, 40.85], [2.32, 7.55, 39.33], [0.84, 4.06, 39.64], [0.84, 6.16, 39.75], [0.84, 8.93, 39.77], [2.31, 4.06, 38.17], [2.3, 7.56, 37.47], [2.3, 4.07, 36.07], [0.83, 7.55, 35.99], [0.83, 9.56, 36.1], [0.83, 5.54, 36.11], [2.3, 7.55, 34.59], [2.3, 4.07, 34.04], [2.2, 7.52, 32.57], [1.04, 4.08, 32.51], [0.73, 6.01, 32.64], [0.92, 9.09, 32.58], [2.28, 4.02, 30.92], [2.29, 7.28, 30.55], [2.37, 3.72, 28.93], [0.79, 7.43, 29.13], [0.95, 9.44, 29.23], [0.69, 5.38, 28.94], [2.38, 7.54, 27.98], [-0.63, 11.04, 40.85], [-0.62, 0.58, 39.33], [-2.1, 11.02, 39.64], [3.79, 6.16, 39.75], [3.78, 8.93, 39.77], [-0.63, 11.02, 38.17], [-0.64, 0.59, 37.47], [-0.64, 11.03, 36.07], [3.78, 7.55, 35.99], [-2.11, 2.59, 36.1], [3.77, 5.54, 36.11], [-0.64, 0.59, 34.59], [-0.64, 11.03, 34.04], [-0.54, 0.58, 32.58], [-2.18, 11.03, 32.5], [3.81, 6.1, 32.57], [3.76, 8.97, 32.6], [-0.62, 11.07, 31.02], [-0.56, 0.5, 30.57], [-0.17, 11.07, 28.94], [3.89, 7.41, 29.23], [-2.14, 2.46, 29.46], [3.92, 5.35, 28.87], [-0.75, 0.71, 27.84], [-0.63, 4.07, 40.85], [-0.62, 7.55, 39.33], [-2.1, 4.06, 39.64], [-2.1, 6.16, 39.75], [-2.1, 8.93, 39.77], [-0.63, 4.06, 38.17], [-0.64, 7.56, 37.47], [-0.64, 4.07, 36.07], [-2.11, 7.55, 35.99], [-2.11, 9.56, 36.1], [-2.11, 5.54, 36.11], [-0.64, 7.55, 34.59], [-0.64, 4.07, 34.04], [-0.54, 7.56, 32.54], [-2.1, 4.08, 32.74], [-2.11, 6.13, 32.64], [-2.07, 9.01, 32.59], [-0.71, 4.11, 31.26], [-0.62, 7.58, 30.53], [-0.93, 4.12, 29.27], [-2.27, 7.77, 29.05], [-1.76, 9.72, 28.89], [-2.17, 5.73, 29.31], [-0.5, 7.53, 27.71], [-3.57, 4.07, 40.85], [-3.57, 7.55, 39.33], [0.84, 11.02, 39.64], [-5.04, 6.16, 39.75], [0.84, 1.97, 39.77], [-3.58, 4.06, 38.17], [-3.58, 7.56, 37.47], [-3.58, 4.07, 36.07], [-5.05, 7.55, 35.99], [0.83, 2.59, 36.1], [0.83, 12.51, 36.11], [-3.58, 7.55, 34.59], [-3.58, 4.07, 34.04], [-3.69, 7.57, 32.59], [0.61, 11.03, 32.54], [-4.98, 6.02, 32.64], [0.74, 2.14, 32.63], [-3.57, 4.11, 31.34], [-3.53, 7.71, 30.66], [-3.44, 4.08, 29.36], [-4.84, 7.78, 29.09], [0.57, 2.77, 29.04], [-4.9, 5.72, 29.13], [-3.61, 7.48, 27.48]], "largest_force_eV_per_A": 0.109}, "notes_on_the_results": {"known_limit": "Against measurements of liquid metals on crystals with a gap, this method's works of separation did worse than predicting no change. They are those of ideal, clean faces, and can be many times the measured ones, above all on diamond, SiC and nitrides. A slab of a rutile whose metal atoms tend to pair can relax into the paired form, as MoO₂'s did throughout in one case, and the output doesn't test for that."}, "run_times": ["structure search with the learned potential PET-MAD and D3 (201 atoms): 356 s on 16 vCPUs (AMD EPYC).", "r²SCAN+rVV10 potentials and edges of a bulk crystal in our DFT code (5 atoms): 6 s on 16 vCPUs (AMD EPYC).", "HSE06 band edges of a bulk crystal in our DFT code (5 atoms): 7 s on 16 vCPUs (AMD EPYC).", "r²SCAN+rVV10 relaxation of a slab in our DFT code, 4 runs (96 to 201 atoms): 74 to 1,284 s each on 16 vCPUs (AMD EPYC).", "r²SCAN+rVV10 single point of a slab in our DFT code (201 atoms): 288 s on 60 vCPUs (Intel Xeon).", "r²SCAN+rVV10 single point of a slab in our DFT code, 2 runs (96 to 105 atoms): 96 to 291 s each on 16 vCPUs (AMD EPYC, Intel Xeon)."]}